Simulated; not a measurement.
{"series": "Wet etching by H₃O⁺ (hydrolysis), with 3 further water molecules: Sn(OH)₃ bound to a metal through O", "what_changes": "the group that leaves", "about": "These values are gathered from the members' own records, and the series may have further members that aren't given here. A pair of members is compared in the methods that have both. The methods disagree on it if two put it in opposite orders, each by more than any stated margin, and it's otherwise too close to tell if one is within that margin. Signs are counted likewise. A percentage is null where the mean size is within the margin. Agreement between methods doesn't show that they're right.", "quantities": [{"quantity": "the free-energy barrier at 25 °C, in kJ/mol, as the largest rise from the separate reactants, their complex or an intermediate", "methods_and_checks": ["Each cluster is a free molecule, whose name gives the bond that breaks after a dash, or as atoms 1 and 2 of its SMILES, and one step's rate isn't a film's etch rate. The functionals' values are def2-TZVPD single points by PySCF 2.15.1, in SMD water unless another continuum is named, on B3LYP-D4's structures, which a learned potential proposed, and with B3LYP-D4's vibrations. Any CCSD(T) is Psi4 1.11's DLPNO, with MP2's correction to the basis limit and ωB97M-V's solvation. The separate reactants are the cluster alone, and the etchant with its waters, each at 1 mol/L but for water, which is pure. Every method's barrier is along the path whose top is the lowest found by ωB97M-V, though it may start from a minimum beside that path, and every method's highest free energy is on that same path, which needn't be the lowest by the other methods. These calculations missed their check against measurements. ωB97M-V's barriers are 13 kJ/mol (17%) off on average for molecules in water, and order 49 of 53 clearly different pairs rightly, but its differences are about as far off as the measured ones are large. Against films' etch rates it's 27 kJ/mol (30%) off for Si, Ge and their compounds, and 44 (54%) too low for metals' oxides. It orders only 24 of 35 clear pairs of films rightly, and wrongly makes nitride faster than silica in dilute HF, and Ge slower than Si in H₂O₂.", "A metal starts with at most four neighbours here, fewer than it has in many solids, and so may react far more easily than its film. Its levels include its uptake of water, which is taken to be fast, so they aren't like for like with a nonmetal's. It can take up only the case's own few waters, which it shares with any second metal, so it may still have too few.", "Water's own path also runs in such a bath, so a barrier above water's doesn't mean that this etchant slows the step."], "members": [{"member": "Sn(OH)₃–OIn(OH)₂(H₂O)", "note": "Hydrolysis.", "ωB97M-V": 56.5, "PBE0-D3(BJ)": 48.1, "r²SCAN-D4": 50.2, "LC-ωPBE-D3(BJ)": 54.6, "ωB97M-V in C-PCM": 53.6}, {"member": "Sn(OH)₃–OGa(OH)₂(H₂O)", "note": "Hydrolysis.", "ωB97M-V": 51.3, "PBE0-D3(BJ)": 44.7, "r²SCAN-D4": 47.7, "LC-ωPBE-D3(BJ)": 50.7, "ωB97M-V in C-PCM": 55.2}, {"member": "Sn(OH)₃–OZn(OH)(H₂O)₂", "note": "Hydrolysis.", "ωB97M-V": 53.3, "PBE0-D3(BJ)": 44.1, "r²SCAN-D4": 42.5, "LC-ωPBE-D3(BJ)": 49.4, "ωB97M-V in C-PCM": 51.8}, {"member": "Sn(OH)₃–OSn(OH)₃", "note": "Hydrolysis.", "ωB97M-V": 48.9, "PBE0-D3(BJ)": 40.8, "r²SCAN-D4": 44.6, "LC-ωPBE-D3(BJ)": 47.4, "ωB97M-V in C-PCM": 54.7}], "agreement": {"margin": 4.0, "all methods": {"on_each_member's_sign": {"agree": 4, "disagree": 0}, "on_each_pair's_order": {"agree": 0, "disagree": 0, "too_close_to_tell": 6}}, "PBE0-D3(BJ) against ωB97M-V": {"on_each_member's_sign": {"agree": 4, "disagree": 0}, "on_each_pair's_order": {"agree": 1, "disagree": 0, "too_close_to_tell": 5}, "mean_difference": -8.07, "mean_absolute_difference_as_percent_of_the_mean_size": 15.4, "mean_absolute_difference_in_changes_between_members_as_percent_of_their_mean_size": 32.7}, "r²SCAN-D4 against ωB97M-V": {"on_each_member's_sign": {"agree": 4, "disagree": 0}, "on_each_pair's_order": {"agree": 1, "disagree": 0, "too_close_to_tell": 5}, "mean_difference": -6.25, "mean_absolute_difference_as_percent_of_the_mean_size": 11.9, "mean_absolute_difference_in_changes_between_members_as_percent_of_their_mean_size": 95.2}, "LC-ωPBE-D3(BJ) against ωB97M-V": {"on_each_member's_sign": {"agree": 4, "disagree": 0}, "on_each_pair's_order": {"agree": 1, "disagree": 0, "too_close_to_tell": 5}, "mean_difference": -1.97, "mean_absolute_difference_as_percent_of_the_mean_size": 3.8, "mean_absolute_difference_in_changes_between_members_as_percent_of_their_mean_size": 41.5}, "ωB97M-V in C-PCM against ωB97M-V": {"on_each_member's_sign": {"agree": 4, "disagree": 0}, "on_each_pair's_order": {"agree": 0, "disagree": 0, "too_close_to_tell": 6}, "mean_difference": 1.33, "mean_absolute_difference_as_percent_of_the_mean_size": 6.7, "mean_absolute_difference_in_changes_between_members_as_percent_of_their_mean_size": 127.0}}}, {"quantity": "the path's highest free energy above the separate reactants at 25 °C, in kJ/mol", "methods_and_checks": ["Each cluster is a free molecule, whose name gives the bond that breaks after a dash, or as atoms 1 and 2 of its SMILES, and one step's rate isn't a film's etch rate. The functionals' values are def2-TZVPD single points by PySCF 2.15.1, in SMD water unless another continuum is named, on B3LYP-D4's structures, which a learned potential proposed, and with B3LYP-D4's vibrations. Any CCSD(T) is Psi4 1.11's DLPNO, with MP2's correction to the basis limit and ωB97M-V's solvation. The separate reactants are the cluster alone, and the etchant with its waters, each at 1 mol/L but for water, which is pure. Every method's barrier is along the path whose top is the lowest found by ωB97M-V, though it may start from a minimum beside that path, and every method's highest free energy is on that same path, which needn't be the lowest by the other methods. These calculations missed their check against measurements. ωB97M-V's barriers are 13 kJ/mol (17%) off on average for molecules in water, and order 49 of 53 clearly different pairs rightly, but its differences are about as far off as the measured ones are large. Against films' etch rates it's 27 kJ/mol (30%) off for Si, Ge and their compounds, and 44 (54%) too low for metals' oxides. It orders only 24 of 35 clear pairs of films rightly, and wrongly makes nitride faster than silica in dilute HF, and Ge slower than Si in H₂O₂.", "A metal starts with at most four neighbours here, fewer than it has in many solids, and so may react far more easily than its film. Its levels include its uptake of water, which is taken to be fast, so they aren't like for like with a nonmetal's. It can take up only the case's own few waters, which it shares with any second metal, so it may still have too few.", "Water's own path also runs in such a bath, so a barrier above water's doesn't mean that this etchant slows the step."], "members": [{"member": "Sn(OH)₃–OIn(OH)₂(H₂O)", "ωB97M-V": -72.4, "PBE0-D3(BJ)": -56.1, "r²SCAN-D4": -81.0, "LC-ωPBE-D3(BJ)": -64.7, "ωB97M-V in C-PCM": -90.0}, {"member": "Sn(OH)₃–OGa(OH)₂(H₂O)", "ωB97M-V": -26.7, "PBE0-D3(BJ)": -18.8, "r²SCAN-D4": -37.8, "LC-ωPBE-D3(BJ)": -19.0, "ωB97M-V in C-PCM": -32.5}, {"member": "Sn(OH)₃–OZn(OH)(H₂O)₂", "ωB97M-V": -87.7, "PBE0-D3(BJ)": -72.6, "r²SCAN-D4": -95.6, "LC-ωPBE-D3(BJ)": -79.2, "ωB97M-V in C-PCM": -109.3}, {"member": "Sn(OH)₃–OSn(OH)₃", "ωB97M-V": -43.6, "PBE0-D3(BJ)": -29.8, "r²SCAN-D4": -54.4, "LC-ωPBE-D3(BJ)": -38.7, "ωB97M-V in C-PCM": -44.7}], "agreement": {"margin": 4.0, "all methods": {"on_each_member's_sign": {"agree": 4, "disagree": 0}, "on_each_pair's_order": {"agree": 6, "disagree": 0}}, "PBE0-D3(BJ) against ωB97M-V": {"on_each_member's_sign": {"agree": 4, "disagree": 0}, "on_each_pair's_order": {"agree": 6, "disagree": 0}, "mean_difference": 13.3, "mean_absolute_difference_as_percent_of_the_mean_size": 23.0, "mean_absolute_difference_in_changes_between_members_as_percent_of_their_mean_size": 12.5}, "r²SCAN-D4 against ωB97M-V": {"on_each_member's_sign": {"agree": 4, "disagree": 0}, "on_each_pair's_order": {"agree": 6, "disagree": 0}, "mean_difference": -9.6, "mean_absolute_difference_as_percent_of_the_mean_size": 16.7, "mean_absolute_difference_in_changes_between_members_as_percent_of_their_mean_size": 5.6}, "LC-ωPBE-D3(BJ) against ωB97M-V": {"on_each_member's_sign": {"agree": 4, "disagree": 0}, "on_each_pair's_order": {"agree": 6, "disagree": 0}, "mean_difference": 7.2, "mean_absolute_difference_as_percent_of_the_mean_size": 12.5, "mean_absolute_difference_in_changes_between_members_as_percent_of_their_mean_size": 5.1}, "ωB97M-V in C-PCM against ωB97M-V": {"on_each_member's_sign": {"agree": 4, "disagree": 0}, "on_each_pair's_order": {"agree": 6, "disagree": 0}, "mean_difference": -11.5, "mean_absolute_difference_as_percent_of_the_mean_size": 20.0, "mean_absolute_difference_in_changes_between_members_as_percent_of_their_mean_size": 34.6}}}]}